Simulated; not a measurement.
{"property": "nucleation of a metal on a surface: a small cluster, flat against heaped", "metal": "Cu", "atoms": 3, "substrate": "bare TaC(100)", "series": ["Cu clusters on bare TaC(100), by the number of atoms", "Clusters of 3 atoms on bare TaC(100), by the metal", "Clusters of 3 Cu atoms, by the substrate"], "slab": "The slab was cut from the bulk crystal, with 4 atomic layers. The lowest 2 are held at the bulk's places. Its cell has 104 atoms. ", "method": "Plane-wave PAW DFT, with a dipole correction, a 3×3 k-mesh and 0.15 eV of Gaussian smearing, from which the energies are extrapolated to none. r²SCAN+rVV10 (cutoff 450 eV) chose the structures. RPBE (420 eV) and PBEsol (420 eV) relaxed those again wherever they give a value, with no wider search. All are on r²SCAN+rVV10's lattice. In the DFT code each final energy had a search for lower electronic states with collinear spins, which doesn't try every magnetic order. There is no spin–orbit, zero-point or thermal term, and no vibrations were calculated. The free atom is in each method's lowest state, which needn't be the real atom's.", "search": "The learned potentials PET-MAD-S v1.6.0 and PET-OMat-S v1.0.0 (with D3) and a third one relaxed 370 random, grown and altered starts, and any that split or came within 4.3 Å of its periodic image was dropped. r²SCAN+rVV10 at 450 eV on a 2×2 k-mesh shifted off Γ began to relax 11 of their low structures, and went on with 2, of which 2 had the full settings. A potential also chose some of the relaxations' steps, but every structure here ends on DFT's own forces (at most 0.06 eV/Å, or 0.08 in the other relaxed methods).", "definitions": "A cluster is heaped if an atom sits on top of others, or stands over 1.2 Å above one and clearly further from the slab, so an upright one counts. Any other is called flat, and can be tilted, puckered or even three-dimensional. Either may be a saddle. One under which a bond of the slab has parted counts apart, as reacted. Reactions, alloying and defects weren't searched for. But for their difference, the energies are of the lower of flat and heaped, and a positive binding is a gain.", "known_errors": "This method missed our own marks against measurements. In r²SCAN+rVV10, dimers' binding on metals had a median error of 47% (0.09 eV; always guessing the measured median gives 34%), too strong in 6 of 14, with the right sign in 10 of 11 changes over 0.1 eV. Lone atoms' binding, nearly all on metals, had a median error of 26% (0.53 eV; always guessing the measured median gives 15%), too strong in 21 of 26, with the right sign in 48 of 62 changes over 0.1 eV. Whether the flat cluster of six is the lower gave the observed wetting in 50 of 59 pairs, and wrongly said 'wets' in 9 and 'does not wet' in 0, while guessing that metals alone are wetted gets 50. No nitride, silica or passivated face was among these. A search of twice the effort from another seed, on 25 random pairs of this sort, ended over 0.1 eV lower for 8 of 129 structures and as much higher for 1 (by at most 1.2 eV, or 11% of that one's binding against free atoms). It found 6 forms that the first hadn't, and missed 3. With a denser mesh (and a metal one layer thicker) or a wider sheet, the binding per atom of 12 clusters of four against free atoms moved by at most 0.09 eV (2%). Heaped less flat moved by at most 0.11 eV (10% of its mean size), but for one case whose new search missed the lowest heap, by 2.0 eV.", "energies_eV": {"heaped less flat, for the whole cluster (positive if flat is lower)": {"r²SCAN+rVV10": 0.63, "RPBE": 0.26, "PBEsol": 0.63}, "binding per atom, against lone adatoms": {"r²SCAN+rVV10": 0.69, "RPBE": 0.54, "PBEsol": 0.65}, "binding of the last atom, against a lone adatom": {"r²SCAN+rVV10": 0.93, "RPBE": 0.75, "PBEsol": 0.88}, "energy per atom over the bulk metal": {"r²SCAN+rVV10": 0.9, "RPBE": 0.74, "PBEsol": 0.82}, "binding per atom, against free atoms": {"r²SCAN+rVV10": 3.24, "RPBE": 2.3, "PBEsol": 3.26}}, "agreement_on_the_sign": {"heaped less flat, for the whole cluster (positive if flat is lower)": "all 3 methods agree", "binding per atom, against lone adatoms": "all 3 methods agree"}, "structures_in_r²SCAN+rVV10": {"surface_cell_ang": [[11.35, 0.0], [0.0, 11.35]], "flat": {"shape": "planar", "raised_atoms": 0, "distances_between_neighbours_ang": [2.36, 2.36], "each_atom's_nearest_in_the_slab_ang": ["C 1.94", "C 1.91", "C 1.94"], "heights_over_the_clean_slab's_highest_atom_but_H_ang": [1.8, 1.77, 1.8], "largest_move_of_a_slab_atom_but_H_ang": 0.12, "bader_charge_e": -0.12, "atoms'_Hirshfeld_moments_muB": [0.0, 0.0, 0.0], "moment_of_the_cell_muB": 0.0, "work_function_eV": 4.01, "binding_within_the_cluster_lifted_off_and_frozen_eV": 3.56, "binding_of_that_frozen_cluster_to_the_slab_eV": 6.16, "distance_to_its_periodic_image_ang": 7.8, "atoms_from_its_middle_ang": ["Cu -1.90 0.12 0.01", "Cu 0.19 -0.96 -0.02", "Cu 1.71 0.84 0.01"], "nearest_slab_atoms_ang": ["C 0.26 -1.31 -1.90", "C 2.02 1.42 -1.82", "C -2.40 0.54 -1.82", "Ta -1.95 -1.76 -1.90", "Ta 2.48 -0.88 -1.90", "Ta -0.21 1.02 -1.92", "Ta 0.69 -3.48 -1.95", "Ta 4.20 1.80 -1.95", "Ta -4.57 0.05 -1.96", "Ta 1.57 3.59 -1.97", "Ta -2.83 2.71 -1.97"]}, "heaped": {"shape": "planar", "raised_atoms": 1, "distances_between_neighbours_ang": [2.29, 2.3, 2.37], "each_atom's_nearest_in_the_slab_ang": ["C 1.87", "C 1.87", "C 4.12"], "heights_over_the_clean_slab's_highest_atom_but_H_ang": [1.77, 1.77, 3.73], "largest_move_of_a_slab_atom_but_H_ang": 0.11, "bader_charge_e": -0.03, "atoms'_Hirshfeld_moments_muB": [0.0, 0.0, 0.0], "moment_of_the_cell_muB": 0.0, "work_function_eV": 3.63, "binding_within_the_cluster_lifted_off_and_frozen_eV": 3.96, "binding_of_that_frozen_cluster_to_the_slab_eV": 5.13, "distance_to_its_periodic_image_ang": 9.5, "atoms_from_its_middle_ang": ["Cu 0.66 0.99 -0.65", "Cu -0.66 -0.99 -0.65", "Cu 0.00 0.00 1.31"], "nearest_slab_atoms_ang": ["C 0.89 1.34 -2.48", "C -0.90 -1.34 -2.48", "Ta -1.40 0.93 -2.57", "Ta 1.40 -0.94 -2.57", "Ta 3.09 1.75 -2.58", "Ta -3.09 -1.75 -2.58", "Ta 0.43 3.53 -2.58", "Ta -0.43 -3.53 -2.58"]}}, "lone_adatom": {"binding_against_the_free_atom_eV": {"r²SCAN+rVV10": 2.55, "RPBE": 1.76, "PBEsol": 2.61}, "in_r²SCAN+rVV10": {"each_atom's_nearest_in_the_slab_ang": ["C 1.92"], "heights_over_the_clean_slab's_highest_atom_but_H_ang": [1.79], "largest_move_of_a_slab_atom_but_H_ang": 0.07, "bader_charge_e": -0.1, "atoms'_Hirshfeld_moments_muB": [0.0], "moment_of_the_cell_muB": 0.0, "work_function_eV": 3.78}}, "free_atom's_unpaired_electrons": {"r²SCAN+rVV10": 1.0, "RPBE": 1.0, "PBEsol": 1.0}, "bulk_metal_cohesive_energy_eV": {"r²SCAN+rVV10": 4.14, "RPBE": 3.04, "PBEsol": 4.08}, "clean_slab_in_r²SCAN+rVV10": {"work_function_eV": 3.57}, "other_runs": "Those of the lone adatom, the clean slab and the other references are in this pair's record of two atoms, and each smaller cluster's in its own.", "run_times": ["relaxations with a learned potential, and not DFT, 3 runs (107 atoms): 1 to 12 s each on one shared H100.", "search for a cluster's structures on the learned potential PET-MAD-S v1.6.0 (107 atoms): 376 s on 8 vCPUs (AMD EPYC).", "search for a cluster's structures on the learned potential PET-OMat-S v1.0.0 (107 atoms): 240 s on 8 vCPUs (AMD EPYC).", "r²SCAN+rVV10 points of a first look at a cluster, in the DFT code, 3 runs (107 atoms): 217 to 458 s each on 8 vCPUs (AMD EPYC, Intel Xeon).", "r²SCAN+rVV10 points of a first look at a cluster (first steps chosen on PET-OMat-S v1.0.0, corrected to them), in the DFT code, 5 runs (107 atoms): 182 to 462 s each on 8 vCPUs (AMD EPYC, Intel Xeon).", "r²SCAN+rVV10 points of a first look at a cluster (first steps chosen on PET-MAD-S v1.6.0, corrected to them), in the DFT code, 3 runs (107 atoms): 262 to 375 s each on 8 vCPUs (Intel Xeon).", "r²SCAN+rVV10 points that relax a cluster (first steps chosen on PET-OMat-S v1.0.0, corrected to them), in the DFT code (107 atoms): 220 s on 8 vCPUs (Intel Xeon).", "r²SCAN+rVV10 points that relax a cluster, with the search for lower states (first steps chosen on PET-OMat-S v1.0.0, corrected to them), in the DFT code (107 atoms): 707 s on 32 vCPUs (AMD EPYC).", "r²SCAN+rVV10 points that relax a cluster, with the search for lower states (first steps chosen on PET-MAD-S v1.6.0, corrected to them), in the DFT code (107 atoms): 578 s on 32 vCPUs (AMD EPYC).", "RPBE points that relax a cluster, with the search for lower states (first steps chosen on PET-OMat-S v1.0.0, corrected to them), in the DFT code (107 atoms): 316 s on 32 vCPUs (AMD EPYC).", "PBEsol points that relax a cluster, with the search for lower states (first steps chosen on PET-OMat-S v1.0.0, corrected to them), in the DFT code (107 atoms): 329 s on 32 vCPUs (AMD EPYC).", "r²SCAN+rVV10 single points of a cluster lifted off its slab, with the search for lower states, in the DFT code, 2 runs (3 atoms): 37 to 47 s each on 8 vCPUs (AMD EPYC).", "RPBE points that relax a cluster, with the search for lower states (first steps chosen on PET-MAD-S v1.6.0, corrected to them), in the DFT code (107 atoms): 505 s on 32 vCPUs (AMD EPYC).", "PBEsol points that relax a cluster, with the search for lower states (first steps chosen on PET-MAD-S v1.6.0, corrected to them), in the DFT code (107 atoms): 280 s on 32 vCPUs (AMD EPYC)."]}